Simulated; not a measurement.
{"formula": "Ag2ZnGeSe4", "space_group": "I-4", "property": "Seebeck coefficient against doping and temperature", "of": {"carriers": "holes"}, "method": {"name": "Boltzmann equation at a constant relaxation time, on HSE06's bands with spin–orbit coupling, as our own script fitted them to its levels and r²SCAN's", "program": "The DFT code and BoltzTraP2 26.3.1", "known_error": "In our tests on 16 doped crystals with gaps under 1 eV in r²SCAN, it missed 66 measured coefficients by 20 μV/K in the median, and nine in ten by under 70."}, "notes": ["BoltzTraP2 interpolated the bands from 259 k-points that symmetry leaves distinct, and misses further points near the edges by about 2 meV.", "Each mass is that of one parabolic band with as many holes and the same conductivity or Seebeck coefficient.", "The values without an axis are for grains of all orientations side by side.", "While one sign of carrier conducts, the coefficient depends on how the relaxation time changes with energy, and not on its length. The second set of values has scattering in proportion to the density of states, which in doped crystals missed measurements by more, nearly always falling short, and sometimes had the wrong sign.", "Doping only moves the Fermi level in the static crystal's bands, which is crude at 10²¹ per cm³. Phonon drag and polarons are left out, and whether the crystal can be so doped or so heated isn't calculated.", "The remaining notes are on the crystal's structure and ground state.", "r²SCAN puts Cu's and Ag's filled d levels too high, so such a compound's gap is typically 0.6 to 1.1 eV too narrow, and can close."], "structure": {"cell": {"a": 6.005, "c": 11.012}, "sites": [["Ag", "2a", 0, 0, 0], ["Ag", "2c", 0, 0.5, 0.25], ["Zn", "2b", 0, 0, 0.5], ["Ge", "2d", 0, 0.5, 0.75], ["Se", "8g", 0.2171, 0.2576, 0.6261]], "relaxed_in": "r²SCAN", "starting_structure": "a guess, made by putting other elements into another crystal's structure, and relaxing or resizing it with learned potentials"}, "values": {"net_doping_per_cm3": [1e+18, 1e+19, 1e+20, 1e+21], "seebeck_coefficient_microvolt_per_K": {"300 K": [441, 256, 125, 57], "600 K": [596, 401, 227, 104], "900 K": [682, 486, 297, 140]}, "seebeck_coefficient_with_scattering_by_density_of_states_microvolt_per_K": {"300 K": [343, 158, 42, 4], "600 K": [470, 276, 109, 17], "900 K": [525, 358, 174, 42]}, "seebeck_coefficient_by_axis_microvolt_per_K": {"a": {"300 K": [468, 279, 135, 55], "600 K": [610, 414, 235, 104], "900 K": [689, 493, 302, 140]}, "c": {"300 K": [411, 227, 108, 59], "600 K": [572, 378, 213, 104], "900 K": [669, 474, 288, 138]}}, "conductivity_over_relaxation_time_1e18_per_ohm_m_s": {"300 K": [0.05, 0.48, 3.9, 29], "600 K": [0.038, 0.37, 3.4, 26], "900 K": [0.029, 0.29, 2.8, 22]}, "conductivity_over_relaxation_time_by_axis_1e18_per_ohm_m_s": {"a": {"300 K": [0.04, 0.4, 3.8, 29], "600 K": [0.036, 0.35, 3.4, 26], "900 K": [0.029, 0.29, 2.8, 23]}, "c": {"300 K": [0.071, 0.64, 4.2, 28], "600 K": [0.042, 0.41, 3.5, 25], "900 K": [0.03, 0.3, 2.8, 21]}}, "undoped_seebeck_coefficient_microvolt_per_K": {"900 K": -492}, "undoped_seebeck_coefficient_with_scattering_by_density_of_states_microvolt_per_K": {"900 K": -680}, "undoped_seebeck_coefficient_by_axis_microvolt_per_K": {"a": {"900 K": -490}, "c": {"900 K": -497}}, "undoped_conductivity_over_relaxation_time_1e18_per_ohm_m_s": {"900 K": 0.0024}, "undoped_conductivity_over_relaxation_time_by_axis_1e18_per_ohm_m_s": {"a": {"900 K": 0.0024}, "c": {"900 K": 0.0025}}, "undoped_carriers_of_each_sign_per_cm3": {"900 K": 1.2e+16}, "fermi_level_below_the_valence_band_top_eV": {"300 K": [-0.06, 0.0, 0.09, 0.27], "600 K": [-0.21, -0.09, 0.05, 0.24], "900 K": [-0.39, -0.21, -0.03, 0.2]}, "conductivity_mass_in_electron_masses": {"300 K": [0.56, 0.59, 0.71, 0.98], "600 K": [0.75, 0.76, 0.82, 1.1], "900 K": [0.96, 0.96, 1.0, 1.3]}, "seebeck_mass_in_electron_masses": {"300 K": [0.67, 0.71, 1.0, 1.9], "600 K": [1.1, 1.1, 1.3, 1.9], "900 K": [1.5, 1.5, 1.5, 1.8]}, "highest_power_factor_over_relaxation_time_1e10_W_per_m_K2_s": {"300 K": 9.4, "600 K": 28, "900 K": 43}, "doping_at_that_power_factor_per_cm3": {"300 K": 7e+20, "600 K": 8e+20, "900 K": 8e+20}, "seebeck_coefficient_at_that_power_factor_microvolt_per_K": {"300 K": 65, "600 K": 114, "900 K": 151}, "with_a_coefficient_of_at_least_100_microvolt_per_K": {"highest_power_factor_over_relaxation_time_1e10_W_per_m_K2_s": {"300 K": 7.3}, "doping_at_that_power_factor_per_cm3": {"300 K": 2e+20}, "seebeck_coefficient_at_that_power_factor_microvolt_per_K": {"300 K": 101}}, "gap_of_these_bands_eV": 1.23}, "ground_state": {"method": "r²SCAN", "program": "dft", "energy_above_hull_meV_per_atom": 0, "magnetic_order": "none"}, "notes_on_the_results": {"notes": ["The bands are r²SCAN's, corrected by a fit to HSE06's own levels at 36 k-points. Near the edges the fit misses a point that is left out of it by about 3 meV, on average.", "The bands have a gap of 1.23 eV, against a gap of 0.64 eV in r²SCAN with spin–orbit coupling.", "Within 0.3 eV of their top, the valence bands have maxima at Γ (one valley) and at Γ (one valley, 0.18 eV lower).", "The undoped values hang on the gap, and the coefficient above all on the assumption that electrons and holes have the same relaxation time. At 900 K they hold only for a perfect crystal, since a real one's defects can outnumber so few carriers. At 300 and 600 K the gap is too wide for the sums to give them.", "The highest power factor is sought among the dopings of 10¹⁷ to 10²¹ per cm³ that give the coefficient the carriers' own sign, and leave the Fermi level within 0.5 eV of the gap. At 300 K its coefficient is under 100 μV/K in size, so the carriers' own conduction of heat would leave a poor thermoelectric."]}, "run_times": {"this_property": ["r²SCAN+SOC single point with band energies, 7 runs (8 atoms, 5×5×5 k-mesh): from 15 s (bands at 3 k-points) to 43 s (bands at 108 k-points) on 16 vCPUs (AMD EPYC), summing to 3.2 min.", "Gaussian-process model of a hybrid's correction to the bands, 3 runs: 1 s each on 4 vCPUs (AMD EPYC), summing to 3 s.", "HSE06+SOC single point with band energies, 2 runs (8 atoms, 16 k-points, light settings): 3.3 min (bands at 13 k-points) and 3.7 min (bands at 18 k-points) on 16 vCPUs (AMD EPYC).", "BoltzTraP2, band interpolation and Boltzmann transport (8 atoms, 10 bands, 259 irreducible k-points): 10 s on 4 vCPUs (AMD EPYC).", "BoltzTraP2, band interpolation and search for valleys (8 atoms, 10 bands, 259 irreducible k-points): 7 s on 4 vCPUs (AMD EPYC).", "Together these used 2.8 vCPU-hours."]}}